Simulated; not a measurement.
{"formula": "Fr2Tl2Pb", "space_group": "C2/c", "property": "Bader charges", "method": {"name": "r²SCAN, with Bader's analysis of the density", "program": "our DFT code", "known_error": "In our tests on over 100 crystals, our DFT code's and VASP's mean charges of an element differed by 0.01 e in the median, and by about 0.3 e at most, in perchlorates, where our DFT code's match a calculation with all the electrons."}, "notes": ["A Bader charge is not an oxidation state: in a salt it's usually smaller, and in an alloy it also counts how the atoms share the space.", "Our own script averages the atoms' charges, and gives any maximum of the density on a bond between two like atoms of a non-metal or metalloid to those atoms.", "Electrons between the atoms, as in an electride, count as an atom's unless the density has a maximum there.", "The values leave out spin–orbit coupling.", "The remaining notes are on the crystal's structure and ground state.", "Nearly all the compounds of Fr from which the hull is built are copies of like elements' compounds, so a missing competing phase is likelier than usual."], "structure": {"cell": {"a": 13.334, "b": 8.612, "c": 8.775, "beta": 109.24}, "sites": [["Fr", "8f", 0.177, 0.0555, 0.1548], ["Tl", "8f", 0.0644, 0.3692, 0.4374], ["Pb", "4e", 0, 0.6925, 0.25]], "relaxed_in": "r²SCAN", "starting_structure": "a guess, made by putting other elements into another crystal's structure, with its cell estimated from like compounds, by learned potentials and a fit to DFT's volumes"}, "values": {"mean_charges_e": {"Fr": 0.65, "Tl": -0.34, "Pb": -0.63}, "mean_basin_volumes_Å3": {"Fr": 50.5, "Tl": 43.7, "Pb": 49.5}}, "ground_state": {"method": "r²SCAN", "program": "our DFT code", "energy_above_hull_meV_per_atom": 30, "magnetic_order": "none"}, "run_times": {"this_property": ["Our DFT code, r²SCAN single point with Bader charges (10 atoms, 192 k-points): 32 s on 16 vCPUs (Intel Xeon)."]}}